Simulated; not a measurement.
{"material": "Pnma TiSi(210) on Pmc2₁ ScAlN₂(010) [wurtzite (10-10)]", "family": "metals on semiconductors and insulators", "design": {"substrate": "ScAlN2", "film": "TiSi", "fit": 1}, "method": "One abrupt interface between two stoichiometric slabs in vacuum, at 0 K, with the film strained to the substrate. Indices are on the axes of each space group's standard setting. Each crystal was relaxed beforehand in r²SCAN+rVV10 in VASP. The learned potential PET-MAD ranked its faces and endings, and with D3 chose the arrangement, and but for magnetic metals and some other magnets set the film's thinning and inner displacements and each slab's far face, which DFT holds as they are. r²SCAN+rVV10 in our DFT code (PAW, 480 eV, dipole correction) relaxed up to 6 Å on each side of the interface, and the same atoms of each slab alone, for up to three pairs of endings. The values are those of the pair with the highest work of separation less the cost of its two cuts, which is the potential's less what the bare slabs gain in DFT. Band edges are those of the unstrained bulk crystals in HSE06, plus any spin–orbit shift from r²SCAN in VASP, lined up by the atoms' potentials in each slab's middle, and followed to the interface along any field there.", "check_against_measurements": {"summary": "The barriers were compared with published measurements on 249 pairs, whatever face was measured and with a pair's two barriers related by its measured gap, and were 0.45 eV off for electrons and 0.53 for holes (root mean square), with the largest misses on wide gaps. Their differences between two substrates under one metal beat predicting none, though for electrons only narrowly without the gaps of over 5 eV, but those between two metals on one substrate didn't: they were 0.44 eV off against 0.38, though 70% of those measured at 0.2 eV or more had the right sign. The works were compared with those of 62 pairs, mostly from liquid drops on ceramics or glass and then raised by 28% (the median by which the solid metals' calculated surface energies exceed their liquids' measured surface tensions), and were 0.76 J/m² too high on average, most of all on nitrides, SiC and diamond, and their differences were worse than predicting none (1.04 against 0.54 J/m²). The dipole is unchecked. Where two metals' barriers were calculated to differ by 0.65 eV or more, the measured difference was typically a third of that, so a ranking of metals is the calculation's, and may not hold in real contacts. The 25 electron barriers that were calculated at 0.6 eV or less, with 1.5 eV or more for holes, were 0.5 eV too low on average. About a fifth of the library was added after this comparison: most of its magnets, ordered alloys and semimetals, every crystal of over 24 atoms, and those with Pr, Nd or a noble gas. Eleven electron barriers with those metals, seven of them Cr's, were then 0.77 eV off, or 0.43 without Cr on BN, which was 2.2 eV too low. Three more were stopped unfinished.", "properties": {"electron barrier": {"bar": "missed, with an error in a change of substrate of 0.63 eV, against a bar of 0.40 and 1.31 for predicting no change", "least_change_taken_as_resolved": "0.65 eV"}, "hole barrier": {"bar": "missed, with an error in a change of substrate of 0.80 eV, against a bar of 0.40 and 1.71 for predicting no change", "least_change_taken_as_resolved": "0.8 eV"}}, "failed": {"a barrier's change between two metals on one substrate": "an error of 0.44 eV, against a bar of 0.40 and 0.38 for predicting no change", "work of separation": "an error in a change of 1.04 J/m², against a bar of 0.45 and 0.54 for predicting no change"}}, "known_limit": "Against measurements of liquid metals on crystals with a gap, this method's works of separation did worse than predicting no change. They are those of ideal, clean faces, and can be many times the measured ones, above all on diamond, SiC and nitrides.", "warnings": ["Under this face, ScAlN₂'s ordered cell has planes with unlike shares of Sc and Al, where a random alloy's are alike. So its bare levels and the values belong to this ordering and ending, and needn't be the alloy's.", "ScAlN₂ is a small ordered cell, which stands for a crystal whose mixed atoms are usually disordered. Its gap and band edges may differ from a random one's by a few tenths of an eV.", "Nothing tests how far the two crystals would react in time, or whether this interface could be grown. Other faces, endings or oxygen contents can give very different values."], "substrate": {"formula": "ScAlN2", "space_group": "Pmc2_1", "lattice_lengths_A": [3.322, 5.916, 4.934], "face": "(010)", "cells_in_the_ending": 1, "outer_planes_before_relaxing": "ScN, AlN at 1.0 Å, AlN at 2.8 Å", "on_the_relaxed_bare_face": "each element's outermost atom lies at a depth of 0.0 Å for Sc, 0.0 Å for N and 0.9 Å for Al", "hse06_gap_eV": 4.21, "r2scan_rvv10_gap_without_spin_orbit_coupling_eV": 3.37, "spin_orbit_coupling_included": false, "bare_ionisation_energy_eV": 4.51, "bare_electron_affinity_eV": 0.3}, "film": {"formula": "TiSi", "space_group": "Pnma", "lattice_lengths_A": [6.5, 3.627, 4.988], "face": "(210)", "cells_in_the_ending": 1, "outer_planes_before_relaxing": "Ti₂Si₂, Ti₂Si₂ at 0.7 Å, Ti₂Si₂ at 2.5 Å", "on_the_relaxed_bare_face": "each element's outermost atom lies at a depth of 0.0 Å for Si and 0.4 Å for Ti", "note": "The lattice lengths are the unstrained crystal's, and the bare levels the strained film's.", "bare_work_function_eV": 4.45}, "fit": "1 cell of TiSi(210) on 3 of ScAlN₂(010), with [001] along [001], in 49.2 Å² and 136 atoms; the film is strained by +2.3% and −1.1% in the plane and +0.1% along its normal", "values": {"electron_barrier_eV": 1.92, "hole_barrier_eV": 2.29, "work_of_separation_J_per_m2": 2.16, "shortest_distance_across_A": 1.84, "interface_dipole_eV": 2.23}, "standard_errors": {}, "definitions": {"electron_barrier_eV": "The substrate's conduction edge less the Fermi level.", "hole_barrier_eV": "The Fermi level less the substrate's valence edge.", "work_of_separation_J_per_m2": "The energy to part the interface into two relaxed slabs, with the film still strained.", "shortest_distance_across_A": "The shortest distance between an atom of the substrate and one of the film.", "interface_dipole_eV": "How far joining raises the film's levels against the substrate's, from where a common vacuum level puts them."}, "search": ["the learned potential PET-MAD, with D3's dispersion, relaxed 32 placings, and has a work of separation of 2.44 J/m² for this one", "ScAlN₂ ends, before relaxing and in one cell of its face, in ScN, AlN at 1.0 Å, AlN at 2.8 Å", "TiSi ends, before relaxing and in one cell of its face, in Ti₂Si₂, Ti₂Si₂ at 0.7 Å, Ti₂Si₂ at 2.5 Å", "ScAlN₂'s indices are on its ordered cell's axes, and its (010) is the (10-10) face of its parent wurtzite"], "other_endings": [], "bonding": "shortest distance across 1.84 Å (Si–N, the film's atom first); contacts within 1.17 times their covalent radii and 0.7 Å of both atoms' shortest: Si–N 2.0 per nm² at 1.84 Å, Ti–N 2.0 per nm² at 2.05 Å, Si–Sc 8.1 per nm² at 2.78–3.20 Å, Ti–Sc 8.1 per nm² at 2.99–3.53 Å", "structure": {"cell_A": [[0.0, 4.934, 0.0], [-9.965, 0.0, 0.0], [0.0, 0.0, 48.0]], "symbols": "Sc N Al N N Al N Sc Sc N Al N N Al N Sc Sc N Al N N Al N Sc Sc N Al N N Al N Sc Sc N Al N N Al N Sc Sc N Al N N Al N Sc Sc N Al N N Al N Sc Sc N Al N N Al N Sc Sc N Al N N Al N Sc Sc N Al N N Al N Sc Sc N Al N N Al N Sc Sc N Al N N Al N Sc Si Si Ti Ti Ti Ti Si Si Si Si Ti Ti Ti Ti Si Si Si Si Ti Ti Ti Ti Si Si Si Si Ti Ti Ti Ti Si Si Si Si Ti Ti Ti Ti Si Si", "substrate_atoms": 96, "positions_from_the_learned_potential_A": [[-6.65, 4.9, 6.97], [-6.65, 2.86, 7.0], [-4.99, 2.43, 7.83], [-4.99, 0.51, 7.98], [-4.99, 2.97, 9.65], [-4.99, 4.84, 9.77], [-6.65, 0.31, 10.67], [-6.65, 2.47, 10.72], [-6.64, 0.0, 12.79], [-6.64, 2.77, 12.84], [-4.98, 2.38, 13.76], [-4.98, 0.5, 13.88], [-4.98, 2.96, 15.54], [-4.98, 4.84, 15.65], [-6.64, 0.31, 16.58], [-6.64, 2.47, 16.63], [-6.64, 0.0, 18.7], [-6.64, 2.77, 18.75], [-4.98, 2.38, 19.68], [-4.98, 0.5, 19.8], [-4.98, 2.96, 21.45], [-4.98, 4.84, 21.57], [-6.64, 0.31, 22.5], [-6.64, 2.47, 22.55], [-6.64, 0.0, 24.59], [-6.64, 2.78, 24.66], [-4.97, 2.38, 25.55], [-4.97, 0.5, 25.67], [-4.96, 2.97, 27.33], [-4.97, 4.85, 27.41], [-6.64, 0.32, 28.32], [-6.63, 2.51, 28.41], [-3.33, 4.9, 6.97], [-3.33, 2.86, 7.0], [-1.67, 2.43, 7.83], [-1.67, 0.51, 7.98], [-1.67, 2.97, 9.65], [-1.67, 4.84, 9.77], [-3.33, 0.31, 10.67], [-3.33, 2.47, 10.72], [-3.32, 0.0, 12.79], [-3.32, 2.77, 12.84], [-1.66, 2.38, 13.76], [-1.66, 0.5, 13.88], [-1.66, 2.96, 15.54], [-1.66, 4.84, 15.65], [-3.32, 0.31, 16.58], [-3.32, 2.47, 16.63], [-3.32, 0.0, 18.7], [-3.32, 2.77, 18.75], [-1.66, 2.38, 19.68], [-1.66, 0.5, 19.8], [-1.66, 2.96, 21.45], [-1.66, 4.84, 21.57], [-3.32, 0.31, 22.5], [-3.32, 2.47, 22.55], [-3.3, 0.0, 24.6], [-3.31, 2.78, 24.66], [-1.67, 2.38, 25.58], [-1.66, 0.5, 25.76], [-1.68, 2.98, 27.35], [-1.65, 4.85, 27.55], [-3.39, 0.31, 28.46], [-3.32, 2.55, 28.48], [-0.01, 4.9, 6.97], [-0.01, 2.86, 7.0], [-8.31, 2.43, 7.83], [-8.31, 0.51, 7.98], [-8.31, 2.97, 9.65], [-8.31, 4.84, 9.77], [-0.0, 0.31, 10.67], [-0.0, 2.47, 10.72], [0.0, 0.0, 12.79], [0.0, 2.77, 12.84], [-8.3, 2.38, 13.76], [-8.3, 0.5, 13.88], [-8.3, 2.96, 15.54], [-8.3, 4.84, 15.65], [0.0, 0.31, 16.58], [0.0, 2.47, 16.63], [0.0, 0.0, 18.7], [0.0, 2.77, 18.75], [-8.3, 2.38, 19.68], [-8.3, 0.5, 19.8], [-8.3, 2.96, 21.45], [-8.3, 4.84, 21.57], [0.0, 0.31, 22.5], [0.0, 2.47, 22.55], [-0.01, 0.01, 24.61], [-0.01, 2.78, 24.67], [-8.3, 2.39, 25.55], [-8.31, 0.51, 25.69], [-8.28, 2.99, 27.32], [-8.33, 4.86, 27.44], [-9.92, 0.31, 28.48], [-9.95, 2.43, 28.36], [-4.0, 2.58, 41.03], [-8.98, 1.57, 41.03], [-1.56, 1.46, 40.61], [-6.55, 2.7, 40.61], [-4.56, 0.19, 40.17], [-9.54, 3.96, 40.17], [-2.21, 3.97, 40.31], [-7.19, 0.18, 40.3], [-1.26, 2.65, 38.46], [-6.25, 1.51, 38.46], [-8.86, 1.49, 38.37], [-3.87, 2.66, 38.37], [-1.88, 0.22, 37.85], [-6.87, 3.92, 37.85], [-9.47, 4.05, 37.68], [-4.48, 0.1, 37.68], [-8.52, 2.6, 36.06], [-3.53, 1.56, 36.06], [-6.15, 1.47, 35.92], [-1.17, 2.66, 35.92], [-9.12, 0.2, 35.42], [-4.14, 3.95, 35.42], [-6.76, 4.03, 35.28], [-1.77, 0.12, 35.31], [-5.8, 2.59, 33.68], [-0.82, 1.54, 33.65], [-3.44, 1.45, 33.54], [-8.41, 2.68, 33.48], [-6.43, 0.22, 32.96], [-1.45, 3.91, 33.04], [-4.07, 4.02, 32.85], [-9.02, 0.16, 32.88], [-3.11, 2.51, 31.23], [-8.06, 1.62, 31.07], [-0.7, 1.36, 31.11], [-5.72, 2.7, 31.24], [-3.64, 0.15, 30.44], [-8.79, 4.03, 30.68], [-1.34, 3.84, 30.5], [-6.32, 0.13, 30.11]], "relaxed_positions_A": [[-6.65, 4.9, 6.97], [-6.65, 2.86, 7.0], [-4.99, 2.43, 7.83], [-4.99, 0.51, 7.98], [-4.99, 2.97, 9.65], [-4.99, 4.84, 9.77], [-6.65, 0.31, 10.67], [-6.65, 2.47, 10.72], [-6.64, 0.0, 12.79], [-6.64, 2.77, 12.84], [-4.98, 2.38, 13.76], [-4.98, 0.5, 13.88], [-4.98, 2.96, 15.54], [-4.98, 4.84, 15.65], [-6.64, 0.31, 16.58], [-6.64, 2.47, 16.63], [-6.64, 0.0, 18.7], [-6.64, 2.77, 18.75], [-4.98, 2.38, 19.68], [-4.98, 0.5, 19.8], [-4.98, 2.96, 21.45], [-4.98, 4.84, 21.57], [-6.64, 0.31, 22.5], [-6.64, 2.47, 22.55], [-6.63, 0.0, 24.6], [-6.63, 2.78, 24.65], [-4.97, 2.38, 25.57], [-4.97, 0.5, 25.69], [-4.96, 2.97, 27.34], [-4.96, 4.85, 27.45], [-6.63, 0.34, 28.33], [-6.62, 2.51, 28.45], [-3.33, 4.9, 6.97], [-3.33, 2.86, 7.0], [-1.67, 2.43, 7.83], [-1.67, 0.51, 7.98], [-1.67, 2.97, 9.65], [-1.67, 4.84, 9.77], [-3.33, 0.31, 10.67], [-3.33, 2.47, 10.72], [-3.32, 0.0, 12.79], [-3.32, 2.77, 12.84], [-1.66, 2.38, 13.76], [-1.66, 0.5, 13.88], [-1.66, 2.96, 15.54], [-1.66, 4.84, 15.65], [-3.32, 0.31, 16.58], [-3.32, 2.47, 16.63], [-3.32, 0.0, 18.7], [-3.32, 2.77, 18.75], [-1.66, 2.38, 19.68], [-1.66, 0.5, 19.8], [-1.66, 2.96, 21.45], [-1.66, 4.84, 21.57], [-3.32, 0.31, 22.5], [-3.32, 2.47, 22.55], [-3.31, 0.0, 24.61], [-3.31, 2.78, 24.65], [-1.67, 2.37, 25.59], [-1.67, 0.49, 25.73], [-1.68, 2.96, 27.36], [-1.65, 4.85, 27.54], [-3.38, 0.32, 28.47], [-3.32, 2.55, 28.5], [-0.01, 4.9, 6.97], [-0.01, 2.86, 7.0], [-8.31, 2.43, 7.83], [-8.31, 0.51, 7.98], [-8.31, 2.97, 9.65], [-8.31, 4.84, 9.77], [-0.0, 0.31, 10.67], [-0.0, 2.47, 10.72], [0.0, 0.0, 12.79], [0.0, 2.77, 12.84], [-8.3, 2.38, 13.76], [-8.3, 0.5, 13.88], [-8.3, 2.96, 15.54], [-8.3, 4.84, 15.65], [0.0, 0.31, 16.58], [0.0, 2.47, 16.63], [0.0, 0.0, 18.7], [0.0, 2.77, 18.75], [-8.3, 2.38, 19.68], [-8.3, 0.5, 19.8], [-8.3, 2.96, 21.45], [-8.3, 4.84, 21.57], [0.0, 0.31, 22.5], [0.0, 2.47, 22.55], [-0.01, 0.01, 24.63], [-0.0, 2.78, 24.66], [-8.29, 2.38, 25.57], [-8.29, 0.5, 25.68], [-8.27, 2.97, 27.35], [-8.32, 4.85, 27.45], [-9.93, 0.34, 28.35], [-9.95, 2.43, 28.4], [-4.04, 2.57, 41.15], [-9.03, 1.57, 41.15], [-1.61, 1.45, 40.73], [-6.59, 2.69, 40.73], [-4.61, 0.19, 40.29], [-9.59, 3.95, 40.29], [-2.26, 3.97, 40.42], [-7.24, 0.18, 40.42], [-1.31, 2.64, 38.57], [-6.29, 1.5, 38.57], [-8.9, 1.49, 38.49], [-3.92, 2.65, 38.49], [-1.93, 0.22, 37.97], [-6.91, 3.92, 37.97], [-9.52, 4.05, 37.79], [-4.53, 0.1, 37.79], [-8.57, 2.59, 36.18], [-3.58, 1.55, 36.18], [-6.2, 1.47, 36.04], [-1.21, 2.66, 36.04], [-9.16, 0.2, 35.53], [-4.18, 3.95, 35.53], [-6.8, 4.02, 35.38], [-1.82, 0.11, 35.41], [-5.8, 2.58, 33.78], [-0.83, 1.54, 33.79], [-3.44, 1.47, 33.63], [-8.42, 2.67, 33.58], [-6.42, 0.2, 33.06], [-1.45, 3.91, 33.14], [-4.07, 4.03, 32.93], [-9.03, 0.16, 33.0], [-3.11, 2.55, 31.28], [-8.07, 1.56, 31.14], [-0.71, 1.4, 31.28], [-5.74, 2.71, 31.3], [-3.65, 0.16, 30.49], [-8.76, 3.97, 30.84], [-1.32, 3.9, 30.57], [-6.35, 0.1, 30.13]], "largest_force_eV_per_A": 0.048}, "run_times": ["structure search with the learned potential PET-MAD and D3 (136 atoms): 168 s on 16 vCPUs (Intel Xeon).", "r²SCAN+rVV10 potentials and edges of a bulk crystal in our DFT code (8 atoms): 4 s on 16 vCPUs (AMD EPYC).", "HSE06 band edges of a bulk crystal in our DFT code (8 atoms): 5 s on 16 vCPUs (AMD EPYC).", "r²SCAN+rVV10 relaxation of a slab in our DFT code, 3 runs (40 to 136 atoms): 44 to 259 s each on 16 vCPUs (Intel Xeon).", "r²SCAN+rVV10 single point of a slab in our DFT code, 3 runs (40 to 136 atoms): 20 to 326 s each on 16 vCPUs (AMD EPYC, Intel Xeon)."]}